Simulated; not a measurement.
{"material": "Fd-3m ZrMo₂(111) on Pbcm PbO(100)", "family": "metals on semiconductors and insulators", "design": {"substrate": "PbO", "film": "ZrMo2", "fit": 1}, "method": "One abrupt interface between two stoichiometric slabs in vacuum, at 0 K, with the film strained to the substrate. Indices are on the axes of each space group's standard setting. Each crystal was relaxed beforehand in r²SCAN+rVV10 in VASP. The learned potential PET-MAD ranked its faces and endings, and with D3 chose the arrangement, and but for magnetic metals and some other magnets set the film's thinning and inner displacements and each slab's far face, which DFT holds as they are. r²SCAN+rVV10 in our DFT code (PAW, 480 eV, dipole correction) relaxed up to 6 Å on each side of the interface, and the same atoms of each slab alone, for up to three pairs of endings. The values are those of the pair with the highest work of separation less the cost of its two cuts, which is the potential's less what the bare slabs gain in DFT. Band edges are those of the unstrained bulk crystals in HSE06, plus any spin–orbit shift from r²SCAN in VASP, lined up by the atoms' potentials in each slab's middle, and followed to the interface along any field there.", "check_against_measurements": {"summary": "The barriers were compared with published measurements on 249 pairs, whatever face was measured and with a pair's two barriers related by its measured gap, and were 0.45 eV off for electrons and 0.53 for holes (root mean square), with the largest misses on wide gaps. Their differences between two substrates under one metal beat predicting none, though for electrons only narrowly without the gaps of over 5 eV, but those between two metals on one substrate didn't: they were 0.44 eV off against 0.38, though 70% of those measured at 0.2 eV or more had the right sign. The works were compared with those of 62 pairs, mostly from liquid drops on ceramics or glass and then raised by 28% (the median by which the solid metals' calculated surface energies exceed their liquids' measured surface tensions), and were 0.76 J/m² too high on average, most of all on nitrides, SiC and diamond, and their differences were worse than predicting none (1.04 against 0.54 J/m²). The dipole is unchecked. Where two metals' barriers were calculated to differ by 0.65 eV or more, the measured difference was typically a third of that, so a ranking of metals is the calculation's, and may not hold in real contacts. The 25 electron barriers that were calculated at 0.6 eV or less, with 1.5 eV or more for holes, were 0.5 eV too low on average. About a fifth of the library was added after this comparison: most of its magnets, ordered alloys and semimetals, every crystal of over 24 atoms, and those with Pr, Nd or a noble gas. Eleven electron barriers with those metals, seven of them Cr's, were then 0.77 eV off, or 0.43 without Cr on BN, which was 2.2 eV too low. Three more were stopped unfinished.", "properties": {"electron barrier": {"bar": "missed, with an error in a change of substrate of 0.63 eV, against a bar of 0.40 and 1.31 for predicting no change", "least_change_taken_as_resolved": "0.65 eV"}, "hole barrier": {"bar": "missed, with an error in a change of substrate of 0.80 eV, against a bar of 0.40 and 1.71 for predicting no change", "least_change_taken_as_resolved": "0.8 eV"}}, "failed": {"a barrier's change between two metals on one substrate": "an error of 0.44 eV, against a bar of 0.40 and 0.38 for predicting no change", "work of separation": "an error in a change of 1.04 J/m², against a bar of 0.45 and 0.54 for predicting no change"}}, "known_limit": "Against measurements of liquid metals on crystals with a gap, this method's works of separation did worse than predicting no change. They are those of ideal, clean faces, and can be many times the measured ones, above all on diamond, SiC and nitrides.", "warnings": ["Nothing tests how far the two crystals would react in time, or whether this interface could be grown. Other faces, endings or oxygen contents can give very different values."], "caution": "Some of these results are doubtful; see the notes after them.", "substrate": {"formula": "PbO", "space_group": "Pbcm", "lattice_lengths_A": [5.915, 5.502, 4.724], "face": "(100)", "cells_in_the_ending": 1, "outer_planes_before_relaxing": "Pb₂, O₂ at 0.6 Å, O₂ at 2.2 Å, Pb₂ at 2.7 Å", "on_the_relaxed_bare_face": "each element's outermost atom lies at a depth of 0.0 Å for Pb and 0.6 Å for O", "hse06_gap_eV": 2.9, "r2scan_rvv10_gap_without_spin_orbit_coupling_eV": 2.45, "spin_orbit_coupling_included": true, "bare_ionisation_energy_eV": 5.44, "bare_electron_affinity_eV": 2.55}, "film": {"formula": "ZrMo2", "space_group": "Fd-3m", "lattice_lengths_A": [7.587, 7.587, 7.587], "face": "(111)", "cells_in_the_ending": 1, "outer_planes_before_relaxing": "Zr, Mo at 0.5 Å, Zr at 1.1 Å, Mo₃ at 2.7 Å", "on_the_relaxed_bare_face": "each element's outermost atom lies at a depth of 0.0 Å for Zr and 0.5 Å for Mo", "note": "The lattice lengths are the unstrained crystal's, and the bare levels the strained film's.", "bare_work_function_eV": 3.44}, "fit": "2 cells of ZrMo₂(111) on 2 of PbO(100), with [10-1] along [010], in 52.0 Å² and 100 atoms; the film is strained by +2.6% and +1.7% in the plane and −2.2% along its normal", "values": {"electron_barrier_eV": 0.51, "hole_barrier_eV": 2.39, "work_of_separation_J_per_m2": 1.71, "shortest_distance_across_A": 2.03, "interface_dipole_eV": 0.39}, "standard_errors": {"work_of_separation_J_per_m2": 0.23, "electron_barrier_eV": 0.06, "hole_barrier_eV": 0.06, "interface_dipole_eV": 0.28, "shortest_distance_across_A": 0.02}, "definitions": {"electron_barrier_eV": "The substrate's conduction edge less the Fermi level.", "hole_barrier_eV": "The Fermi level less the substrate's valence edge.", "work_of_separation_J_per_m2": "The energy to part the interface into two relaxed slabs, with the film still strained.", "shortest_distance_across_A": "The shortest distance between an atom of the substrate and one of the film.", "interface_dipole_eV": "How far joining raises the film's levels against the substrate's, from where a common vacuum level puts them.", "standard_errors": "Rough allowances for tied endings, a field in a slab, charge in r²SCAN's bands or a semimetal's gap on the k-mesh. They aren't statistical, and leave out the method's own error."}, "search": ["the learned potential PET-MAD, with D3's dispersion, relaxed 30 placings of 3 pairs of endings, and has a work of separation of 1.25 J/m² for this one", "PbO ends, before relaxing and in one cell of its face, in Pb₂, O₂ at 0.6 Å, O₂ at 2.2 Å, Pb₂ at 2.7 Å", "ZrMo₂ ends, before relaxing and in one cell of its face, in Zr, Mo at 0.5 Å, Zr at 1.1 Å, Mo₃ at 2.7 Å"], "other_endings": ["in the same DFT with ZrMo₂ ending in Zr, Mo₃ at 1.6 Å, which ranks 0.54 J/m² behind: electron barrier 0.62 eV, hole barrier 2.28 eV, dipole −0.16 eV and work of separation 1.25 J/m², with a bare work function of 3.00 eV for ZrMo₂ and Zr–O nearest across (its joined cell's furthest atom, of O, moved 0.87 Å)", "in the same DFT with ZrMo₂ ending in Mo₃, Zr at 1.6 Å, Mo at 2.2 Å, Zr at 2.7 Å, which ranks 0.59 J/m² behind: electron barrier 0.46 eV, hole barrier 2.44 eV, dipole +1.65 eV and work of separation 1.09 J/m², with a bare work function of 4.66 eV for ZrMo₂ and Mo–Pb nearest across (its joined cell's furthest atom, of Mo, moved 0.22 Å)", "another pair of endings ties with the first, in this ranking or in the potential's alone, so its values could have come first"], "bonding": "shortest distance across 2.03 Å (Zr–O, the film's atom first); contacts within 1.17 times their covalent radii and 0.7 Å of both atoms' shortest: Zr–O 5.8 per nm² at 2.03–2.10 Å, Mo–O 1.9 per nm² at 2.10 Å, Mo–Pb 1.9 per nm² at 2.80 Å", "structure": {"cell_A": [[0.0, 5.502, 0.0], [-9.448, 0.0, 0.0], [0.0, 0.0, 48.0]], "symbols": "Pb Pb O O O O Pb Pb Pb Pb O O O O Pb Pb Pb Pb O O O O Pb Pb Pb Pb O O O O Pb Pb Pb Pb O O O O Pb Pb Pb Pb O O O O Pb Pb Pb Pb O O O O Pb Pb Pb Pb O O O O Pb Pb Mo Mo Mo Zr Mo Zr Mo Mo Mo Zr Mo Zr Mo Mo Mo Zr Mo Zr Mo Mo Mo Zr Mo Zr Mo Mo Mo Zr Mo Zr Mo Mo Mo Zr Mo Zr", "substrate_atoms": 64, "positions_from_the_learned_potential_A": [[-1.17, 2.79, 7.16], [-3.53, 5.42, 7.16], [-1.17, 4.98, 7.73], [-3.53, 3.23, 7.73], [-3.53, 0.49, 9.32], [-1.17, 2.22, 9.32], [-3.53, 2.67, 9.89], [-1.17, 0.04, 9.88], [-1.18, 2.81, 13.09], [-3.54, 5.44, 13.09], [-1.18, 5.0, 13.66], [-3.54, 3.25, 13.66], [-3.54, 0.5, 15.25], [-1.18, 2.25, 15.25], [-3.54, 2.69, 15.82], [-1.18, 0.06, 15.82], [-1.18, 2.81, 19.01], [-3.54, 5.44, 19.01], [-1.18, 5.0, 19.58], [-3.54, 3.25, 19.58], [-3.54, 0.5, 21.17], [-1.18, 2.25, 21.17], [-3.54, 2.69, 21.74], [-1.18, 0.06, 21.74], [-1.06, 2.98, 25.58], [-3.4, 0.27, 25.34], [-1.21, 5.18, 25.86], [-3.61, 3.61, 25.4], [-3.8, 0.12, 27.69], [-0.76, 2.99, 27.99], [-3.72, 2.99, 27.71], [-0.82, 0.27, 28.05], [-5.89, 2.79, 7.16], [-8.25, 5.42, 7.16], [-5.89, 4.98, 7.73], [-8.25, 3.23, 7.73], [-8.26, 0.49, 9.32], [-5.89, 2.22, 9.32], [-8.25, 2.67, 9.89], [-5.89, 0.04, 9.88], [-5.9, 2.81, 13.09], [-8.27, 5.44, 13.09], [-5.9, 5.0, 13.66], [-8.27, 3.25, 13.66], [-8.27, 0.5, 15.25], [-5.9, 2.25, 15.25], [-8.27, 2.69, 15.82], [-5.9, 0.06, 15.82], [-5.9, 2.81, 19.01], [-8.27, 5.44, 19.01], [-5.9, 5.0, 19.58], [-8.27, 3.25, 19.58], [-8.27, 0.5, 21.17], [-5.9, 2.25, 21.17], [-8.27, 2.69, 21.74], [-5.9, 0.06, 21.74], [-5.72, 3.14, 24.63], [-8.32, 0.16, 24.76], [-6.04, 5.27, 25.39], [-8.25, 3.53, 25.45], [-8.37, 0.95, 26.85], [-5.72, 2.36, 26.77], [-7.72, 3.04, 27.58], [-6.24, 0.26, 27.55], [-2.04, 1.61, 40.83], [-2.04, 4.27, 40.83], [-9.02, 0.19, 40.84], [-9.09, 2.95, 39.42], [-1.22, 0.19, 38.85], [-2.79, 2.94, 38.29], [-0.43, 4.32, 36.73], [-0.44, 1.57, 36.72], [-2.8, 0.19, 36.72], [-2.8, 2.95, 35.11], [-9.08, 2.94, 34.57], [-1.22, 0.2, 34.11], [-8.31, 1.58, 32.42], [-8.31, 4.32, 32.44], [-1.25, 2.95, 32.53], [-1.24, 0.21, 31.04], [-7.51, 0.24, 30.38], [-9.44, 3.0, 29.91], [-6.76, 4.36, 40.83], [-6.76, 1.51, 40.83], [-4.3, 2.95, 40.84], [-4.37, 0.19, 39.42], [-5.94, 2.94, 38.85], [-7.52, 0.19, 38.29], [-5.16, 1.57, 36.73], [-5.16, 4.32, 36.72], [-7.52, 2.94, 36.72], [-7.52, 0.2, 35.11], [-4.39, 0.19, 34.55], [-5.95, 2.94, 34.04], [-3.6, 4.32, 32.45], [-3.6, 1.56, 32.45], [-5.94, 0.19, 32.37], [-5.95, 2.93, 30.84], [-2.97, 2.93, 30.42], [-4.17, 0.17, 29.75]], "relaxed_positions_A": [[-1.17, 2.79, 7.16], [-3.53, 5.42, 7.16], [-1.17, 4.98, 7.73], [-3.53, 3.23, 7.73], [-3.53, 0.49, 9.32], [-1.17, 2.22, 9.32], [-3.53, 2.67, 9.89], [-1.17, 0.04, 9.88], [-1.18, 2.81, 13.09], [-3.54, 5.44, 13.09], [-1.18, 5.0, 13.66], [-3.54, 3.25, 13.66], [-3.54, 0.5, 15.25], [-1.18, 2.25, 15.25], [-3.54, 2.69, 15.82], [-1.18, 0.06, 15.82], [-1.18, 2.81, 19.01], [-3.54, 5.44, 19.01], [-1.18, 5.0, 19.58], [-3.54, 3.25, 19.58], [-3.54, 0.5, 21.17], [-1.18, 2.25, 21.17], [-3.54, 2.69, 21.74], [-1.18, 0.06, 21.74], [-1.43, 3.1, 25.17], [-3.67, 0.34, 25.52], [-1.49, 5.13, 26.04], [-3.8, 3.67, 25.45], [-3.94, 0.01, 27.88], [-1.23, 3.82, 29.55], [-3.86, 3.0, 27.79], [-1.1, 0.98, 27.73], [-5.89, 2.79, 7.16], [-8.25, 5.42, 7.16], [-5.89, 4.98, 7.73], [-8.25, 3.23, 7.73], [-8.26, 0.49, 9.32], [-5.89, 2.22, 9.32], [-8.25, 2.67, 9.89], [-5.89, 0.04, 9.88], [-5.9, 2.81, 13.09], [-8.27, 5.44, 13.09], [-5.9, 5.0, 13.66], [-8.27, 3.25, 13.66], [-8.27, 0.5, 15.25], [-5.9, 2.25, 15.25], [-8.27, 2.69, 15.82], [-5.9, 0.06, 15.82], [-5.9, 2.81, 19.01], [-8.27, 5.44, 19.01], [-5.9, 5.0, 19.58], [-8.27, 3.25, 19.58], [-8.27, 0.5, 21.17], [-5.9, 2.25, 21.17], [-8.27, 2.69, 21.74], [-5.9, 0.06, 21.74], [-5.89, 3.21, 24.77], [-8.22, 0.32, 24.66], [-6.15, 5.35, 25.54], [-8.45, 3.7, 25.25], [-8.47, 1.13, 26.68], [-5.99, 2.57, 26.96], [-8.19, 3.36, 27.36], [-6.58, 0.52, 27.82], [-1.85, 1.31, 40.97], [-1.85, 3.97, 40.98], [-8.83, -0.1, 40.98], [-8.9, 2.65, 39.57], [-1.03, -0.1, 39.0], [-2.61, 2.65, 38.43], [-0.24, 4.02, 36.87], [-0.25, 1.27, 36.87], [-2.61, -0.1, 36.87], [-2.61, 2.65, 35.25], [-8.9, 2.64, 34.73], [-1.04, -0.11, 34.2], [-8.12, 1.27, 32.58], [-8.14, 4.03, 32.59], [-1.05, 2.63, 32.66], [-1.04, -0.14, 30.97], [-7.2, -0.04, 30.5], [-9.05, 2.65, 30.15], [-6.57, 4.07, 40.97], [-6.57, 1.22, 40.98], [-4.11, 2.65, 40.98], [-4.18, -0.1, 39.57], [-5.75, 2.65, 39.0], [-7.33, -0.1, 38.43], [-4.97, 1.27, 36.87], [-4.97, 4.02, 36.87], [-7.33, 2.65, 36.87], [-7.34, -0.1, 35.25], [-4.19, -0.1, 34.71], [-5.75, 2.66, 34.18], [-3.4, 4.04, 32.56], [-3.4, 1.27, 32.58], [-5.75, -0.09, 32.55], [-5.77, 2.68, 31.0], [-2.68, 2.68, 30.53], [-4.19, 0.01, 29.89]], "largest_force_eV_per_A": 0.041}, "notes_on_the_results": {"warnings": ["The joined cell has rearranged, moving an atom of O in PbO by 2.9 Å, and another search could end elsewhere.", "The crystals have begun to react or mix, and the values include that. These atoms have lost at least half of their shortest bonds to their own crystal, and are bonded to the other: 1 O of PbO (from Pb to Zr) and 1 Pb of PbO (from O to Zr)."]}, "run_times": ["structure search with the learned potential PET-MAD and D3 (100 atoms): 224 s on 16 vCPUs (AMD EPYC).", "r²SCAN+rVV10 potentials and edges of a bulk crystal in our DFT code (8 atoms): 3 s on 16 vCPUs (AMD EPYC).", "HSE06 band edges of a bulk crystal in our DFT code (8 atoms): 5 s on 16 vCPUs (AMD EPYC).", "r²SCAN+rVV10 relaxation of a slab in our DFT code, 7 runs (36 to 100 atoms): 62 to 616 s each on 16 vCPUs (AMD EPYC, Intel Xeon).", "r²SCAN+rVV10 single point of a slab in our DFT code, 7 runs (36 to 100 atoms): 35 to 367 s each on 16 vCPUs (AMD EPYC, Intel Xeon)."]}